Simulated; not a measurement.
{"material": "P6₃mc InN(10-10) on Pnma GeS(100)", "family": "junctions of semiconductors and insulators", "design": {"substrate": "GeS", "film": "InN", "fit": 1}, "method": "One abrupt interface between two stoichiometric slabs in vacuum, at 0 K, with the film strained to the substrate. Indices are on the axes of each space group's standard setting. Each crystal was relaxed beforehand in r²SCAN+rVV10 in VASP. The learned potential PET-MAD ranked its faces and endings, and with D3 chose the arrangement, and but for magnetic metals and some other magnets set the film's thinning and inner displacements and each slab's far face, which DFT holds as they are. r²SCAN+rVV10 in our DFT code (PAW, 480 eV, dipole correction) relaxed up to 6 Å on each side of the interface, and the same atoms of each slab alone, for up to three pairs of endings. The values are those of the pair with the highest work of separation less the cost of its two cuts, which is the potential's less what the bare slabs gain in DFT. Band edges are those of the unstrained bulk crystals in HSE06, plus any spin–orbit shift from r²SCAN in VASP, lined up by the atoms' potentials in each slab's middle, and followed to the interface along any field there.", "check_against_measurements": {"summary": "The valence offsets were compared with published measurements on 103 pairs, whatever face was measured, and the conduction offsets on 40, many of them derived from measured gaps. They were 0.91 and 0.93 eV off (root mean square). Half of the valence offsets were within 0.38 eV, but 19 missed by over 1 eV, and the worst by 3.9 eV. Sorted afterwards, those with a face that is said to be made neutral by a partly filled plane, or with a warning of a field, did no better than predicting no change, and those with a gap of over 6 eV were about 1.2 eV off. The work and the dipole are unchecked. About a fifth of the library was added after this comparison: most of its magnets, ordered alloys and semimetals, every crystal of over 24 atoms, and those with Pr, Nd or a noble gas.", "properties": {"valence offset": {"bar": "missed, with a mean error in a change of 0.92 eV, against a bar of 0.35 and 1.76 for predicting no change", "least_change_taken_as_resolved": "0.95 eV"}, "conduction offset": {"bar": "missed, with a mean error in a change of 0.70 eV, against a bar of 0.35 and 1.42 for predicting no change", "least_change_taken_as_resolved": "0.95 eV"}}}, "warnings": ["Nothing tests how far the two crystals would react in time, or whether this interface could be grown. Other faces, endings or oxygen contents can give very different values."], "caution": "Some of these results are doubtful; see the notes after them.", "substrate": {"formula": "GeS", "space_group": "Pnma", "lattice_lengths_A": [10.519, 3.602, 4.409], "face": "(100)", "cells_in_the_ending": 1, "outer_planes_before_relaxing": "GeS, GeS at 2.5 Å", "on_the_relaxed_bare_face": "each element's outermost atom lies at a depth of 0.0 Å for Ge and 0.3 Å for S", "hse06_gap_eV": 1.69, "r2scan_rvv10_gap_without_spin_orbit_coupling_eV": 1.3, "spin_orbit_coupling_included": true, "bare_ionisation_energy_eV": 5.16, "bare_electron_affinity_eV": 3.47}, "film": {"formula": "InN", "space_group": "P6_3mc", "lattice_lengths_A": [3.54, 3.54, 5.723], "face": "(10-10)", "cells_in_the_ending": 1, "outer_planes_before_relaxing": "InN, InN at 1.0 Å", "on_the_relaxed_bare_face": "each element's outermost atom lies at a depth of 0.0 Å for N and 0.2 Å for In", "note": "The lattice lengths are the unstrained crystal's, and the bare levels the strained film's.", "hse06_gap_eV": 0.68, "r2scan_rvv10_gap_without_spin_orbit_coupling_eV": 0.04, "spin_orbit_coupling_included": true, "bare_ionisation_energy_eV": 5.87, "bare_electron_affinity_eV": 5.18}, "fit": "3 cells of InN(10-10) on 4 of GeS(100), with [1-210] along [010], in 63.5 Å² and 176 atoms; the film is strained by +2.7% and +1.7% in the plane and −1.8% along its normal", "values": {"valence_offset_eV": -0.92, "conduction_offset_eV": -1.92, "work_of_separation_J_per_m2": 1.21, "shortest_distance_across_A": 1.92, "interface_dipole_eV": -0.21, "alignment": "a broken gap (type III), with the lower conduction edge in InN and the higher valence edge in GeS"}, "standard_errors": {"valence_offset_eV": 0.2, "conduction_offset_eV": 0.2, "interface_dipole_eV": 0.2}, "definitions": {"valence_offset_eV": "The film's valence edge less the substrate's.", "conduction_offset_eV": "The film's conduction edge less the substrate's.", "work_of_separation_J_per_m2": "The energy to part the interface into two relaxed slabs, with the film still strained.", "shortest_distance_across_A": "The shortest distance between an atom of the substrate and one of the film.", "interface_dipole_eV": "How far joining raises the film's levels against the substrate's, from where a common vacuum level puts them.", "standard_errors": "Rough allowances for tied endings, a field in a slab, charge in r²SCAN's bands or a semimetal's gap on the k-mesh. They aren't statistical, and leave out the method's own error."}, "search": ["the learned potential PET-MAD, with D3's dispersion, relaxed 32 placings, and has a work of separation of 1.20 J/m² for this one", "GeS ends, before relaxing and in one cell of its face, in GeS, GeS at 2.5 Å", "InN ends, before relaxing and in one cell of its face, in InN, InN at 1.0 Å"], "other_endings": [], "bonding": "shortest distance across 1.92 Å (N–Ge, the film's atom first); contacts within 1.17 times their covalent radii and 0.7 Å of both atoms' shortest: N–Ge 4.7 per nm² at 1.92–1.97 Å, In–Ge 1.6 per nm² at 2.72 Å", "structure": {"cell_A": [[3.602, 0.0, 0.0], [0.0, 17.637, 0.0], [0.0, 0.0, 61.44]], "symbols": "Ge S S Ge Ge S S Ge Ge S S Ge Ge S S Ge Ge S S Ge Ge S S Ge Ge S S Ge Ge S S Ge Ge S S Ge Ge S S Ge Ge S S Ge Ge S S Ge Ge S S Ge Ge S S Ge Ge S S Ge Ge S S Ge Ge S S Ge Ge S S Ge Ge S S Ge Ge S S Ge In N In N In N In N In N In N In N In N In N In N In N In N In N In N In N In N In N In N In N In N In N In N In N In N In N In N In N In N In N In N In N In N In N In N In N In N In N In N In N In N In N In N In N In N In N In N In N In N", "substrate_atoms": 80, "positions_from_the_learned_potential_A": [[2.7, 2.65, 6.6], [0.9, 4.25, 6.91], [2.7, 2.06, 8.94], [0.9, 0.46, 9.24], [2.7, 3.83, 11.96], [0.9, 2.24, 12.26], [2.7, 0.03, 14.33], [0.9, 1.63, 14.62], [2.7, 2.78, 17.22], [0.9, 4.38, 17.52], [2.7, 2.17, 19.58], [0.9, 0.58, 19.88], [2.7, 3.83, 22.48], [0.9, 2.24, 22.77], [2.7, 0.03, 24.84], [0.9, 1.63, 25.14], [2.7, 2.64, 27.91], [0.9, 4.36, 28.04], [2.7, 2.8, 30.36], [0.9, 1.76, 31.44], [2.7, 7.06, 6.6], [0.9, 8.66, 6.91], [2.7, 6.47, 8.94], [0.9, 4.87, 9.24], [2.7, 8.24, 11.96], [0.9, 6.64, 12.26], [2.7, 4.44, 14.33], [0.9, 6.03, 14.62], [2.7, 7.19, 17.22], [0.9, 8.79, 17.52], [2.7, 6.58, 19.58], [0.9, 4.99, 19.88], [2.7, 8.24, 22.48], [0.9, 6.64, 22.77], [2.7, 4.44, 24.84], [0.9, 6.03, 25.14], [2.7, 7.48, 27.28], [0.9, 8.91, 27.75], [2.7, 6.83, 29.85], [0.9, 5.39, 30.13], [2.7, 11.46, 6.6], [0.9, 13.07, 6.91], [2.7, 10.87, 8.94], [0.9, 9.28, 9.24], [2.7, 12.65, 11.96], [0.9, 11.05, 12.26], [2.7, 8.85, 14.33], [0.9, 10.44, 14.62], [2.7, 11.6, 17.22], [0.9, 13.2, 17.52], [2.7, 10.99, 19.58], [0.9, 9.4, 19.88], [2.7, 12.65, 22.48], [0.9, 11.05, 22.77], [2.7, 8.85, 24.84], [0.9, 10.44, 25.14], [2.71, 11.67, 28.06], [0.91, 13.16, 28.3], [2.7, 10.73, 30.56], [0.9, 9.04, 30.83], [2.7, 15.87, 6.6], [0.9, 17.47, 6.91], [2.7, 15.28, 8.94], [0.9, 13.69, 9.24], [2.7, 17.06, 11.96], [0.9, 15.46, 12.26], [2.7, 13.26, 14.33], [0.9, 14.85, 14.62], [2.7, 16.01, 17.22], [0.9, 17.61, 17.52], [2.7, 15.4, 19.58], [0.9, 13.81, 19.88], [2.7, 17.06, 22.48], [0.9, 15.46, 22.77], [2.7, 13.26, 24.84], [0.9, 14.85, 25.14], [2.7, 16.19, 28.1], [0.9, 0.09, 28.43], [2.7, 15.53, 30.55], [0.9, 14.1, 31.25], [0.91, 13.98, 54.61], [0.91, 0.19, 54.84], [2.71, 17.1, 54.01], [2.71, 14.91, 53.96], [2.71, 14.12, 51.85], [2.71, 0.18, 51.9], [0.91, 17.1, 50.94], [0.9, 14.89, 50.95], [0.9, 14.14, 48.9], [0.9, 0.18, 48.89], [2.7, 17.08, 47.92], [2.7, 14.88, 47.93], [2.7, 14.14, 45.89], [2.71, 0.18, 45.88], [0.9, 17.08, 44.91], [0.9, 14.88, 44.92], [0.9, 14.14, 42.88], [0.9, 0.18, 42.87], [2.7, 17.08, 41.9], [2.7, 14.88, 41.91], [2.7, 14.14, 39.87], [2.71, 0.18, 39.86], [0.9, 17.08, 38.89], [0.9, 14.88, 38.9], [0.9, 14.08, 36.91], [0.9, 0.2, 36.85], [2.7, 17.03, 35.96], [2.7, 14.86, 35.99], [2.7, 14.16, 33.98], [2.7, 0.1, 33.9], [0.9, 17.05, 32.9], [0.9, 14.92, 33.03], [0.91, 2.22, 54.61], [0.91, 6.07, 54.84], [2.71, 5.35, 54.01], [2.71, 3.16, 53.96], [2.71, 2.36, 51.85], [2.71, 6.06, 51.9], [0.91, 5.34, 50.94], [0.9, 3.13, 50.95], [0.9, 2.38, 48.9], [0.9, 6.06, 48.89], [2.7, 5.32, 47.92], [2.7, 3.12, 47.93], [2.7, 2.38, 45.89], [2.71, 6.06, 45.88], [0.9, 5.32, 44.91], [0.9, 3.12, 44.92], [0.9, 2.38, 42.88], [0.9, 6.06, 42.87], [2.7, 5.32, 41.9], [2.7, 3.12, 41.91], [2.7, 2.38, 39.87], [2.71, 6.06, 39.86], [0.9, 5.32, 38.89], [0.9, 3.12, 38.9], [0.9, 2.39, 36.9], [0.9, 6.07, 36.81], [2.7, 5.35, 35.86], [2.7, 3.16, 35.94], [2.7, 2.26, 34.03], [2.7, 6.0, 33.71], [0.9, 5.13, 32.84], [0.9, 2.92, 32.97], [0.91, 8.1, 54.61], [0.91, 11.95, 54.84], [2.71, 11.23, 54.01], [2.71, 9.03, 53.96], [2.71, 8.24, 51.85], [2.71, 11.94, 51.9], [0.91, 11.22, 50.94], [0.9, 9.01, 50.95], [0.9, 8.26, 48.9], [0.9, 11.94, 48.89], [2.7, 11.2, 47.92], [2.7, 9.0, 47.93], [2.7, 8.26, 45.89], [2.71, 11.94, 45.88], [0.9, 11.2, 44.91], [0.9, 9.0, 44.92], [0.9, 8.26, 42.88], [0.9, 11.94, 42.87], [2.7, 11.2, 41.9], [2.7, 9.0, 41.91], [2.7, 8.26, 39.87], [2.71, 11.94, 39.86], [0.9, 11.2, 38.89], [0.9, 9.0, 38.9], [0.9, 8.27, 36.84], [0.9, 11.89, 36.81], [2.7, 11.16, 35.84], [2.7, 8.95, 35.79], [2.7, 8.26, 33.72], [2.7, 12.0, 33.82], [0.9, 11.38, 32.76], [0.9, 9.12, 32.8]], "relaxed_positions_A": [[2.7, 2.65, 6.6], [0.9, 4.25, 6.91], [2.7, 2.06, 8.94], [0.9, 0.46, 9.24], [2.7, 3.83, 11.96], [0.9, 2.24, 12.26], [2.7, 0.03, 14.33], [0.9, 1.63, 14.62], [2.7, 2.78, 17.22], [0.9, 4.38, 17.52], [2.7, 2.17, 19.58], [0.9, 0.58, 19.88], [2.7, 3.83, 22.48], [0.9, 2.24, 22.77], [2.7, 0.03, 24.84], [0.9, 1.63, 25.14], [2.7, 2.63, 27.89], [0.9, 4.33, 28.04], [2.7, 2.76, 30.35], [0.9, 1.75, 31.44], [2.7, 7.06, 6.6], [0.9, 8.66, 6.91], [2.7, 6.47, 8.94], [0.9, 4.87, 9.24], [2.7, 8.24, 11.96], [0.9, 6.64, 12.26], [2.7, 4.44, 14.33], [0.9, 6.03, 14.62], [2.7, 7.19, 17.22], [0.9, 8.79, 17.52], [2.7, 6.58, 19.58], [0.9, 4.99, 19.88], [2.7, 8.24, 22.48], [0.9, 6.64, 22.77], [2.7, 4.44, 24.84], [0.9, 6.03, 25.14], [2.7, 7.56, 27.25], [0.9, 9.0, 27.72], [2.7, 6.84, 29.79], [0.9, 5.4, 30.11], [2.7, 11.46, 6.6], [0.9, 13.07, 6.91], [2.7, 10.87, 8.94], [0.9, 9.28, 9.24], [2.7, 12.65, 11.96], [0.9, 11.05, 12.26], [2.7, 8.85, 14.33], [0.9, 10.44, 14.62], [2.7, 11.6, 17.22], [0.9, 13.2, 17.52], [2.7, 10.99, 19.58], [0.9, 9.4, 19.88], [2.7, 12.65, 22.48], [0.9, 11.05, 22.77], [2.7, 8.85, 24.84], [0.9, 10.44, 25.14], [2.7, 11.59, 28.13], [0.9, 13.08, 28.25], [2.7, 10.77, 30.64], [0.9, 9.03, 30.87], [2.7, 15.87, 6.6], [0.9, 17.47, 6.91], [2.7, 15.28, 8.94], [0.9, 13.69, 9.24], [2.7, 17.06, 11.96], [0.9, 15.46, 12.26], [2.7, 13.26, 14.33], [0.9, 14.85, 14.62], [2.7, 16.01, 17.22], [0.9, 17.61, 17.52], [2.7, 15.4, 19.58], [0.9, 13.81, 19.88], [2.7, 17.06, 22.48], [0.9, 15.46, 22.77], [2.7, 13.26, 24.84], [0.9, 14.85, 25.14], [2.7, 16.23, 28.05], [0.9, 0.13, 28.37], [2.7, 15.58, 30.53], [0.9, 14.13, 31.22], [0.9, 13.97, 54.62], [0.91, 0.18, 54.86], [2.71, 17.09, 54.03], [2.71, 14.9, 53.97], [2.7, 14.11, 51.86], [2.71, 0.17, 51.91], [0.9, 17.09, 50.96], [0.9, 14.88, 50.96], [0.9, 14.13, 48.92], [0.9, 0.17, 48.91], [2.7, 17.07, 47.93], [2.7, 14.87, 47.94], [2.7, 14.13, 45.91], [2.7, 0.17, 45.89], [0.9, 17.07, 44.92], [0.9, 14.87, 44.93], [0.9, 14.13, 42.89], [0.9, 0.17, 42.88], [2.7, 17.07, 41.91], [2.7, 14.87, 41.92], [2.7, 14.13, 39.88], [2.7, 0.17, 39.87], [0.9, 17.07, 38.9], [0.9, 14.87, 38.91], [0.9, 14.08, 36.91], [0.9, 0.19, 36.86], [2.7, 17.03, 35.96], [2.7, 14.86, 35.99], [2.7, 14.18, 33.97], [2.7, 0.11, 33.91], [0.9, 17.06, 32.9], [0.9, 14.93, 33.02], [0.9, 2.21, 54.62], [0.91, 6.06, 54.86], [2.71, 5.34, 54.03], [2.71, 3.14, 53.97], [2.7, 2.35, 51.86], [2.71, 6.05, 51.91], [0.9, 5.33, 50.96], [0.9, 3.12, 50.96], [0.9, 2.37, 48.92], [0.9, 6.05, 48.91], [2.7, 5.31, 47.93], [2.7, 3.11, 47.94], [2.7, 2.37, 45.91], [2.7, 6.05, 45.89], [0.9, 5.31, 44.92], [0.9, 3.11, 44.93], [0.9, 2.37, 42.89], [0.9, 6.05, 42.88], [2.7, 5.31, 41.91], [2.7, 3.11, 41.92], [2.7, 2.37, 39.88], [2.7, 6.05, 39.87], [0.9, 5.31, 38.9], [0.9, 3.11, 38.91], [0.9, 2.38, 36.91], [0.9, 6.06, 36.83], [2.7, 5.35, 35.86], [2.7, 3.15, 35.95], [2.7, 2.27, 34.03], [2.7, 5.99, 33.72], [0.9, 5.12, 32.82], [0.9, 2.92, 32.97], [0.9, 8.09, 54.62], [0.91, 11.94, 54.86], [2.71, 11.22, 54.03], [2.71, 9.02, 53.97], [2.7, 8.23, 51.86], [2.71, 11.93, 51.91], [0.9, 11.21, 50.96], [0.9, 9.0, 50.96], [0.9, 8.25, 48.92], [0.9, 11.93, 48.91], [2.7, 11.19, 47.93], [2.7, 8.99, 47.94], [2.7, 8.25, 45.91], [2.7, 11.93, 45.89], [0.9, 11.19, 44.92], [0.9, 8.99, 44.93], [0.9, 8.25, 42.89], [0.9, 11.93, 42.88], [2.7, 11.19, 41.91], [2.7, 8.99, 41.92], [2.7, 8.25, 39.88], [2.7, 11.93, 39.87], [0.9, 11.19, 38.9], [0.9, 8.99, 38.91], [0.9, 8.26, 36.85], [0.9, 11.89, 36.83], [2.7, 11.15, 35.86], [2.7, 8.95, 35.81], [2.7, 8.24, 33.74], [2.7, 12.0, 33.84], [0.9, 11.34, 32.83], [0.9, 9.11, 32.84]], "largest_force_eV_per_A": 0.044}, "notes_on_the_results": {"warnings": ["The slab of InN carries a field, by which its levels are put 0.13 eV lower at the interface than in its middle. The values are less sure for that.", "r²SCAN all but closes InN's gap, so its edges are less sure.", "In r²SCAN's narrower gaps the two crystals' bands overlap, so charge that passes between them may make the offsets too small.", "The joined cell has rearranged, moving an atom of Ge in GeS by 1.6 Å, and another search could end elsewhere."]}, "run_times": ["structure search with the learned potential PET-MAD and D3 (176 atoms): 274 s on 16 vCPUs (AMD EPYC).", "r²SCAN+rVV10 potentials and edges of a bulk crystal in our DFT code, 2 runs (4 to 8 atoms): 4 to 6 s each on 16 vCPUs (AMD EPYC, Intel Xeon).", "HSE06 band edges of a bulk crystal in our DFT code, 2 runs (4 to 8 atoms): 6 s each on 16 vCPUs (AMD EPYC).", "r²SCAN+rVV10 relaxation of a slab in our DFT code, 3 runs (80 to 176 atoms): 96 to 941 s each on 16 vCPUs (AMD EPYC).", "r²SCAN+rVV10 single point of a slab in our DFT code, 3 runs (80 to 176 atoms): 55 to 405 s each on 16 vCPUs (AMD EPYC)."]}